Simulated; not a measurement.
{"property": "ideal shear strength", "host": "Co", "host_structure": "hcp", "load": "shear on (0 0 0 1) along [2 -1 -1 0]", "series": ["Ideal strengths of hcp Co", "The ideal strength of hcp crystals in shear on (0 0 0 1) along [2 -1 -1 0]"], "definition": "The crystal's (0 0 0 1) planes, whose normal is z, are sheared evenly towards [2 -1 -1 0], which is x, with its atoms and the other five stresses relaxed. The ideal strength is the first peak of the true stress against the engineering strain, along a path that keeps the cell's periodicity and the symmetry that the load leaves. It is an upper bound for a crystal with no defects, and real ones usually fail far below it.", "method": "PBEsol, r²SCAN and RPBE each relaxed the crystal and followed its own path, in VASP 6.6.1 (a patched build), in a cell of 2 atoms with 17,496 k-points and Methfessel–Paxton smearing of 0.16 eV. All values are from plane waves to 600 eV and the PAW dataset Co_sv_GW. Stresses were corrected for the basis's Pulay stress. An optimiser of ours relaxed whatever the load's symmetry leaves free, until what was left should change the stress by about 1% or 0.02 GPa, though a point, even the peak, can be some 6% high where the crystal is about to give way. The highest point was then nudged, within that symmetry, and relaxed again more tightly. A fall of under 2% or 0.12 GPa isn't counted as a peak. The peak is the highest calculated point, so its strain can be off by half a step, and its stress can be about 2% low. The runs had collinear spin, from a ferromagnetic start. PBEsol's path was tested near its highest stress, and further back if it was unstable there. The test took the phonons by finite displacements (Phonopy), at the 8 wavevectors of a supercell of 16 atoms with 512 k-points, and long waves in every direction from the elastic constants under that stress. It misses instabilities at other wavevectors, and any that has healed by that strain. Wavevectors are in the conventional cell's reciprocal vectors. There is no spin–orbit coupling, zero-point motion or temperature.", "known_errors": "On the cases calculated so far, the main method missed its check against published measurements, most of them taken from abstracts or at second hand: a crystal's lowest limit in shear differed from the stress at an indenter's first pop-in by 38% (1.9 GPa) at the median of 22 crystals, and was the higher in 12, and the order was right in 83% of the pairs whose measurements differ by over 30%. In a sample of cases, a finer k-mesh with less smearing moved most peaks by under 1%, but several metals' by up to 7%. Where a curve pauses, the mesh can also decide whether that pause counts as the first peak, and so change the value severalfold. Single points in a second code, our DFT code, on the same structures gave most peak stresses within 2%, and all over 1 GPa within 6%. A metal's first slope is less certain than its peak. r²SCAN overstates ferromagnetic metals' moments, so PBEsol is the main method here.", "doubts": ["r²SCAN wrongly puts hcp Co 33 meV an atom above fcc, and in it the basal planes gain about 4 meV an atom by pairing up, even with no load. Where the load's symmetry allows, its path falls into that form, so an early peak of its own is probably the functional's fault."], "peak_stress_GPa": {"PBEsol": 10.5, "r2SCAN": 6.2, "RPBE": 8.04}, "agreement": "The methods span 4.3 GPa, or 52% of their mean size.", "strain_at_the_peak_percent": {"PBEsol": 14.9, "r2SCAN": 10.5, "RPBE": 14.0}, "how_the_path_ends": {"PBEsol, r2SCAN and RPBE": "The stress passes through a smooth peak."}, "earlier_instability": "In PBEsol the path becomes unstable at very roughly 10.6% strain and 9.45 GPa, which is 90% of its highest stress, by a long elastic wave that runs along about (-0.5, 0, 0.9) in x, y and z and moves the atoms along (0, 1, 0). The tests place it only between 9.41 and 10.0 GPa. Beyond that the crystal would leave this path. It may fail there, or turn into a less symmetric form that carries more, which wasn't followed.", "peak_stress_over_modulus_under_this_load_PBEsol": 0.093, "unstrained_crystal": {"space_group": "P6_3/mmc (194)", "conventional_cell_to_which_the_indices_refer": {"PBEsol": {"a_ang": 2.457, "c_ang": 3.969, "gamma": 120.0}, "r2SCAN": {"a_ang": 2.469, "c_ang": 4.014, "gamma": 120.0}, "RPBE": {"a_ang": 2.516, "c_ang": 4.071, "gamma": 120.0}}, "modulus_under_this_load_from_the_elastic_constants_PBEsol_GPa": 113, "the_same_from_a_parabola_through_the_path's_first_three_points_PBEsol_GPa": 114, "structure_PBEsol": {"cell_ang": [[2.457, 0.0, 0.0], [-1.229, 2.128, 0.0], [0.0, 0.0, 3.969]], "atoms_ang": ["Co 0.000 1.419 0.992", "Co 1.229 0.709 2.977"]}}, "path_PBEsol": {"columns": ["strain_percent", "stress_GPa", "energy_meV_per_atom", "volume_change_percent", "strain_along_z_percent", "the_Co–Co_bond_that_stretches_most_ang", "moment_muB_per_cell"], "rows": ["0.0 | 0.0 | 0.0 | 0.0 | 0.0 | 2.44 | 3.14", "1.4 | 1.58 | 0.7 | 0.0 | 0.0 | 2.454 | 3.14", "3.5 | 3.87 | 4.4 | 0.1 | 0.1 | 2.478 | 3.15", "7.0 | 7.15 | 17.1 | 0.3 | 0.3 | 2.524 | 3.15", "10.5 | 9.41 | 36.2 | 0.6 | 0.7 | 2.576 | 3.17", "12.2 | 10.0 | 47.4 | 0.7 | 0.9 | 2.604 | 3.18", "14.0 | 10.4 | 59.1 | 0.9 | 1.1 | 2.632 | 3.19", "14.9 | 10.5 | 65.1 | 1.0 | 1.2 | 2.646 | 3.19", "16.2 | 10.4 | 74.1 | 1.1 | 1.4 | 2.669 | 3.2", "17.5 | 10.0 | 83.0 | 1.3 | 1.5 | 2.691 | 3.21"]}, "tests_of_stability_PBEsol": {"columns": ["strain_percent", "lowest_phonon", "stiffness_of_the_softest_long_wave_GPa"], "rows": ["10.5 | 1.89 THz at q = (0, 0, 0.5) | 4.8", "12.2 | 1.32 THz at q = (0, 0, 0.5) | -87.0", "14.0 | 0.51i THz at q = (0, 0, 0.5) | -275.0"]}, "path_r2SCAN_strain_percent_and_stress_GPa": "0.0 0.0; 1.4 1.29; 3.5 2.99; 7.0 5.07; 8.8 5.82; 10.5 6.2; 11.4 6.09; 12.2 5.78; 14.0 5.07", "path_RPBE_strain_percent_and_stress_GPa": "0.0 0.0; 1.4 1.27; 3.5 3.09; 7.0 5.65; 10.5 7.3; 12.2 7.8; 14.0 8.04; 15.8 7.89; 17.5 7.34", "at_the_highest_stress_PBEsol": {"space_group": "C2/c (15)", "stresses_xx_yy_zz_yz_xz_xy_GPa_tension_positive": [-0.01, -0.02, -0.01, 0.0, 10.5, 0.0], "bonds_in_the_cell_with_their_lengths_unstrained_and_here_ang": ["2 Co–Co: 2.44 to 2.65", "4 Co–Co: 2.46 to 2.47", "2 Co–Co: 2.44 to 2.42", "2 Co–Co: 2.46 to 2.42", "2 Co–Co: 2.44 to 2.36"], "structure": {"cell_ang": [[2.424, 0.0, 0.0], [-1.212, 2.152, 0.0], [0.59, 0.0, 4.018]], "atoms_ang": ["Co 0.148 1.493 1.004", "Co 1.655 0.659 3.013"]}}, "run_times": ["PBEsol relaxation of the crystal, in VASP (2 atoms): 621 s on 16 vCPUs (AMD EPYC).", "PBEsol relaxations along the path, in VASP, 10 runs (2 atoms): 1,445 to 3,877 s each on 16 vCPUs (AMD EPYC, Intel Xeon).", "PBEsol phonons and stiffness of the unstrained crystal, in VASP (36 atoms): 15,939 s on 32 vCPUs (Intel Xeon).", "PBEsol phonons and stiffness of the strained crystal, in VASP, 3 runs (16 atoms): 10,177 to 21,105 s each on 32 vCPUs (AMD EPYC, Intel Xeon).", "r²SCAN relaxation of the crystal, in VASP (2 atoms): 538 s on 16 vCPUs (AMD EPYC).", "r²SCAN relaxations along the path, in VASP, 9 runs (2 atoms): 2,555 to 10,767 s each on 16 vCPUs (AMD EPYC).", "RPBE relaxation of the crystal, in VASP (2 atoms): 219 s on 16 vCPUs (AMD EPYC).", "RPBE relaxations along the path, in VASP, 9 runs (2 atoms): 1,548 to 3,284 s each on 16 vCPUs (AMD EPYC, Intel Xeon)."]}